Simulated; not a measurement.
{"material": "amorphous Si₆₂Al₂₆Y₁₂ oxynitride with 5% N", "family": "silicate, aluminate and oxynitride glasses", "design": {"Al": 26, "Mg": 0, "Sr": 0, "La": 0, "Y": 12, "Sc": 0, "Ta": 0, "Ti": 0, "nitrogen": 5}, "nominal_atomic_percent": {"Si": 22.42, "Al": 9.4, "Y": 4.34, "O": 60.65, "N": 3.19}, "method": "One small cell of this glass, which a learned potential quenched from the melt. r²SCAN in the DFT code relaxed the atoms without spin, in a cell whose volume the potential had set, and HSE06 was run on the result. A gap lies between a cell's highest filled and lowest empty levels at Γ, so tail and defect states count. The formation energy is from the elements' crystals and O₂ and N₂ molecules, with no correction. The quench is many orders of magnitude faster than any real melt's, and the glass has no hydrogen or pores, so a deposited film may be denser or lighter. This composition may crystallise, unmix or lose nitrogen when it is really melted.", "check_against_measurements": "None of these values has been checked against measurements.", "atoms_in_the_cell": {"Al": 8, "N": 3, "O": 48, "Si": 18, "Y": 3}, "shows_crystalline_order": false, "formation_energy_ev_per_atom": -2.922, "r2scan_gap_ev": 4.48, "hse06_gap_ev": 5.458, "relaxation": {"converged": true, "steps": 7, "energy_change_ev": -0.076, "largest_force_left_ev_per_angstrom": 0.023}, "structure_from_the_learned_potential": {"cubic_cell_side_angstrom": 10.3, "positions_angstrom": {"Al": [[0.117, 1.153, 6.847], [4.535, 6.528, 3.759], [10.071, 1.472, 1.394], [3.848, 0.82, 3.851], [3.43, 7.536, 6.522], [8.524, 5.761, 5.479], [8.983, 10.145, 3.484], [9.728, 8.443, 1.033]], "N": [[6.997, 2.08, 6.542], [6.401, 9.53, 6.654], [4.025, 8.879, 7.667]], "O": [[2.306, 3.739, 1.272], [8.807, 1.513, 2.688], [10.261, 2.365, 5.566], [7.309, 3.72, 1.934], [2.895, 9.276, 10.182], [2.202, 3.728, 5.984], [5.482, 9.776, 10.066], [1.307, 1.566, 2.226], [7.763, 0.16, 4.603], [9.643, 2.704, 0.354], [8.604, 3.563, 8.402], [0.013, 10.094, 1.043], [8.91, 0.168, 6.992], [0.747, 7.642, 1.945], [10.248, 5.139, 5.523], [3.194, 5.573, 4.42], [5.918, 3.289, 8.692], [7.553, 7.065, 6.267], [0.406, 1.936, 8.346], [4.467, 0.475, 5.418], [6.601, 1.098, 1.643], [3.464, 5.852, 6.955], [7.497, 4.421, 5.363], [4.28, 0.143, 2.211], [3.891, 7.09, 2.178], [1.37, 0.055, 6.374], [7.461, 6.425, 1.85], [8.513, 8.772, 2.375], [2.521, 9.942, 3.94], [3.366, 2.462, 3.488], [4.896, 3.83, 5.755], [2.851, 5.797, 10.293], [1.967, 7.902, 5.442], [8.901, 8.191, 9.872], [8.996, 6.63, 3.956], [4.847, 7.527, 5.333], [4.488, 1.212, 7.937], [4.525, 1.851, 0.204], [0.823, 4.341, 9.354], [5.78, 5.375, 3.448], [6.729, 8.042, 3.999], [3.275, 3.458, 9.024], [6.427, 2.417, 3.962], [4.783, 7.402, 9.883], [5.305, 5.206, 0.886], [0.076, 9.376, 4.212], [7.501, 1.221, 9.084], [1.092, 3.907, 3.6]], "Si": [[7.887, 7.413, 3.056], [4.549, 2.459, 8.994], [4.739, 10.253, 6.903], [4.193, 8.839, 9.378], [0.747, 3.713, 5.257], [6.41, 3.254, 5.394], [7.309, 2.553, 8.211], [6.433, 8.054, 5.639], [6.467, 5.116, 2.02], [10.015, 3.127, 9.16], [2.303, 4.297, 10.031], [7.274, 2.229, 2.586], [4.186, 6.388, 0.692], [3.507, 4.696, 5.83], [5.22, 0.619, 0.961], [2.089, 2.929, 2.649], [7.54, 0.5, 6.133], [1.458, 9.45, 5.076]], "Y": [[1.029, 6.446, 3.765], [2.085, 9.534, 1.779], [7.679, 9.454, 8.833]]}}, "structure_relaxed_by_dft": {"cubic_cell_side_angstrom": 10.3, "positions_angstrom": {"Al": [[0.131, 1.138, 6.874], [4.539, 6.516, 3.749], [10.057, 1.494, 1.401], [3.854, 0.838, 3.853], [3.433, 7.535, 6.532], [8.524, 5.75, 5.495], [9.003, 10.13, 3.451], [9.728, 8.425, 1.025]], "N": [[7.003, 2.075, 6.54], [6.398, 9.543, 6.62], [4.007, 8.898, 7.668]], "O": [[2.297, 3.732, 1.263], [8.802, 1.53, 2.702], [10.264, 2.367, 5.602], [7.284, 3.705, 1.91], [2.875, 9.317, 10.183], [2.2, 3.73, 5.987], [5.473, 9.773, 10.069], [1.291, 1.581, 2.235], [7.775, 0.15, 4.574], [9.638, 2.731, 0.362], [8.628, 3.539, 8.368], [10.272, 10.096, 1.129], [8.904, 0.159, 6.971], [0.755, 7.64, 1.953], [10.249, 5.138, 5.537], [3.19, 5.574, 4.416], [5.95, 3.295, 8.7], [7.55, 7.069, 6.261], [0.404, 1.89, 8.389], [4.448, 0.515, 5.435], [6.604, 1.089, 1.648], [3.459, 5.853, 6.959], [7.498, 4.411, 5.371], [4.282, 0.157, 2.208], [3.896, 7.074, 2.172], [1.382, 0.043, 6.383], [7.47, 6.403, 1.846], [8.517, 8.731, 2.38], [2.533, 9.952, 3.946], [3.36, 2.472, 3.479], [4.895, 3.841, 5.755], [2.839, 5.797, 10.292], [1.974, 7.909, 5.426], [8.918, 8.198, 9.862], [8.989, 6.623, 3.97], [4.846, 7.518, 5.335], [4.531, 1.214, 7.961], [4.555, 1.876, 0.215], [0.837, 4.325, 9.327], [5.781, 5.365, 3.434], [6.71, 8.007, 3.983], [3.299, 3.462, 9.03], [6.408, 2.43, 3.958], [4.736, 7.413, 9.872], [5.309, 5.215, 0.866], [0.092, 9.401, 4.208], [7.53, 1.208, 9.091], [1.079, 3.908, 3.609]], "Si": [[7.881, 7.391, 3.055], [4.579, 2.474, 9.004], [4.746, 10.274, 6.909], [4.167, 8.862, 9.386], [0.741, 3.708, 5.272], [6.403, 3.253, 5.403], [7.325, 2.536, 8.217], [6.431, 8.052, 5.626], [6.46, 5.105, 2.005], [10.021, 3.12, 9.157], [2.303, 4.294, 10.02], [7.263, 2.226, 2.591], [4.18, 6.383, 0.685], [3.498, 4.699, 5.83], [5.219, 0.62, 0.956], [2.079, 2.936, 2.647], [7.551, 0.503, 6.102], [1.464, 9.464, 5.074]], "Y": [[1.017, 6.44, 3.767], [2.068, 9.564, 1.784], [7.691, 9.433, 8.794]]}}, "run_times": ["a learned potential's quench at 7 K/ps in LAMMPS, 4 melts to a run, 4 runs (401 atoms): 3,247 to 4,013 s each on 4 vCPUs (AMD EPYC, Intel Xeon).", "a learned potential's quench of 6 small cells in LAMMPS (80 atoms): 170 s on 4 vCPUs (AMD EPYC).", "r²SCAN relaxation, 6 runs (78 to 80 atoms): 29 to 60 s each on 16 vCPUs (AMD EPYC, Intel Xeon).", "r²SCAN single point, 6 runs (78 to 80 atoms): 8 to 23 s each on 16 vCPUs (Intel Xeon).", "HSE06 single point, 6 runs (78 to 80 atoms): 16 to 35 s each on 16 vCPUs (AMD EPYC, Intel Xeon)."]}